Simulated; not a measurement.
{"material": "Cmmm Nb₅B₆(010) on Pm-3m CsBr(110)", "family": "metals on semiconductors and insulators", "design": {"substrate": "CsBr", "film": "Nb5B6", "fit": 1}, "method": "One abrupt interface between two stoichiometric slabs in vacuum, at 0 K, with the film strained to the substrate. Indices are on the axes of each space group's standard setting. Each crystal was relaxed beforehand in r²SCAN+rVV10 in VASP. The learned potential PET-MAD ranked its faces and endings, and with D3 chose the arrangement, and but for magnetic metals and some other magnets set the film's thinning and inner displacements and each slab's far face, which DFT holds as they are. r²SCAN+rVV10 in our DFT code (PAW, 480 eV, dipole correction) relaxed up to 6 Å on each side of the interface, and the same atoms of each slab alone, for up to three pairs of endings. The values are those of the pair with the highest work of separation less the cost of its two cuts, which is the potential's less what the bare slabs gain in DFT. Band edges are those of the unstrained bulk crystals in HSE06, plus any spin–orbit shift from r²SCAN in VASP, lined up by the atoms' potentials in each slab's middle, and followed to the interface along any field there.", "check_against_measurements": {"summary": "The barriers were compared with published measurements on 249 pairs, whatever face was measured and with a pair's two barriers related by its measured gap, and were 0.45 eV off for electrons and 0.53 for holes (root mean square), with the largest misses on wide gaps. Their differences between two substrates under one metal beat predicting none, though for electrons only narrowly without the gaps of over 5 eV, but those between two metals on one substrate didn't: they were 0.44 eV off against 0.38, though 70% of those measured at 0.2 eV or more had the right sign. The works were compared with those of 62 pairs, mostly from liquid drops on ceramics or glass and then raised by 28% (the median by which the solid metals' calculated surface energies exceed their liquids' measured surface tensions), and were 0.76 J/m² too high on average, most of all on nitrides, SiC and diamond, and their differences were worse than predicting none (1.04 against 0.54 J/m²). The dipole is unchecked. Where two metals' barriers were calculated to differ by 0.65 eV or more, the measured difference was typically a third of that, so a ranking of metals is the calculation's, and may not hold in real contacts. The 25 electron barriers that were calculated at 0.6 eV or less, with 1.5 eV or more for holes, were 0.5 eV too low on average. About a fifth of the library was added after this comparison: most of its magnets, ordered alloys and semimetals, every crystal of over 24 atoms, and those with Pr, Nd or a noble gas. Eleven electron barriers with those metals, seven of them Cr's, were then 0.77 eV off, or 0.43 without Cr on BN, which was 2.2 eV too low. Three more were stopped unfinished.", "properties": {"electron barrier": {"bar": "missed, with an error in a change of substrate of 0.63 eV, against a bar of 0.40 and 1.31 for predicting no change", "least_change_taken_as_resolved": "0.65 eV"}, "hole barrier": {"bar": "missed, with an error in a change of substrate of 0.80 eV, against a bar of 0.40 and 1.71 for predicting no change", "least_change_taken_as_resolved": "0.8 eV"}}, "failed": {"a barrier's change between two metals on one substrate": "an error of 0.44 eV, against a bar of 0.40 and 0.38 for predicting no change", "work of separation": "an error in a change of 1.04 J/m², against a bar of 0.45 and 0.54 for predicting no change"}}, "known_limit": "Against measurements of liquid metals on crystals with a gap, this method's works of separation did worse than predicting no change. They are those of ideal, clean faces, and can be many times the measured ones, above all on diamond, SiC and nitrides.", "warnings": ["Nothing tests how far the two crystals would react in time, or whether this interface could be grown. Other faces, endings or oxygen contents can give very different values."], "substrate": {"formula": "CsBr", "space_group": "Pm-3m", "lattice_lengths_A": [4.271, 4.271, 4.271], "face": "(110)", "cells_in_the_ending": 1, "outer_planes_before_relaxing": "CsBr, CsBr at 3.0 Å", "on_the_relaxed_bare_face": "each element's outermost atom lies at a depth of 0.0 Å for Br and 0.0 Å for Cs", "hse06_gap_eV": 5.57, "r2scan_rvv10_gap_without_spin_orbit_coupling_eV": 5.26, "spin_orbit_coupling_included": true, "bare_ionisation_energy_eV": 6.08, "bare_electron_affinity_eV": 0.51}, "film": {"formula": "Nb5B6", "space_group": "Cmmm", "lattice_lengths_A": [3.152, 22.757, 3.299], "face": "(010)", "cells_in_the_ending": 1, "outer_planes_before_relaxing": "Nb, B at 0.7 Å, B at 1.8 Å, Nb at 2.5 Å", "on_the_relaxed_bare_face": "each element's outermost atom lies at a depth of 0.0 Å for Nb and 0.8 Å for B", "note": "The lattice lengths are the unstrained crystal's, and the bare levels the strained film's.", "bare_work_function_eV": 4.4}, "fit": "8 cells of Nb₅B₆(010) on 3 of CsBr(110), with [100] along [1-10], in 77.4 Å² and 212 atoms; the film is strained by −2.9% and −4.2% in the plane and +1.9% along its normal", "values": {"electron_barrier_eV": 0.93, "hole_barrier_eV": 4.63, "work_of_separation_J_per_m2": 0.51, "shortest_distance_across_A": 2.86, "interface_dipole_eV": 2.96}, "standard_errors": {"electron_barrier_eV": 0.07, "hole_barrier_eV": 0.07, "interface_dipole_eV": 0.05, "shortest_distance_across_A": 0.02}, "definitions": {"electron_barrier_eV": "The substrate's conduction edge less the Fermi level.", "hole_barrier_eV": "The Fermi level less the substrate's valence edge.", "work_of_separation_J_per_m2": "The energy to part the interface into two relaxed slabs, with the film still strained.", "shortest_distance_across_A": "The shortest distance between an atom of the substrate and one of the film.", "interface_dipole_eV": "How far joining raises the film's levels against the substrate's, from where a common vacuum level puts them.", "standard_errors": "Rough allowances for tied endings, a field in a slab, charge in r²SCAN's bands or a semimetal's gap on the k-mesh. They aren't statistical, and leave out the method's own error."}, "search": ["the learned potential PET-MAD, with D3's dispersion, relaxed 32 placings of 2 pairs of endings, and has a work of separation of 0.51 J/m² for this one", "CsBr ends, before relaxing and in one cell of its face, in CsBr, CsBr at 3.0 Å", "Nb₅B₆ ends, before relaxing and in one cell of its face, in Nb, B at 0.7 Å, B at 1.8 Å, Nb at 2.5 Å"], "other_endings": ["in the same DFT with Nb₅B₆ ending in Nb, B at 0.7 Å, B at 1.7 Å, Nb at 2.6 Å, which ranks 0.01 J/m² behind: electron barrier 1.07 eV, hole barrier 4.50 eV, dipole +2.86 eV and work of separation 0.51 J/m², with a bare work function of 4.44 eV for Nb₅B₆ and Nb–Br nearest across (its joined cell's furthest atom, of Br, moved 0.31 Å)", "another pair of endings ties with the first, in this ranking or in the potential's alone, so its values could have come first"], "bonding": "shortest distance across 2.86 Å (Nb–Br, the film's atom first); contacts within 1.17 times their covalent radii and 0.7 Å of both atoms' shortest: Nb–Br 5.2 per nm² at 2.86–3.10 Å, Nb–Cs 6.5 per nm² at 3.16–4.06 Å", "structure": {"cell_A": [[0.0, 6.04, 0.0], [-12.813, 0.0, 0.0], [0.0, 0.0, 53.76]], "symbols": "Cs Br Cs Br Cs Br Cs Br Cs Br Cs Br Cs Br Cs Br Cs Br Cs Br Cs Br Cs Br Cs Br Cs Br Cs Br Cs Br Cs Br Cs Br Nb B B Nb B B Nb Nb B B Nb Nb B B Nb B B Nb Nb B B Nb Nb B B Nb B B Nb Nb B B Nb Nb B B Nb B B Nb Nb B B Nb Nb B B Nb B B Nb Nb B B Nb Nb B B Nb B B Nb Nb B B Nb Nb B B Nb B B Nb Nb B B Nb Nb B B Nb B B Nb Nb B B Nb Nb B B Nb B B Nb Nb B B Nb Nb B B Nb B B Nb Nb B B Nb Nb B B Nb B B Nb Nb B B Nb Nb B B Nb B B Nb Nb B B Nb Nb B B Nb B B Nb Nb B B Nb Nb B B Nb B B Nb Nb B B Nb Nb B B Nb B B Nb Nb B B Nb Nb B B Nb B B Nb Nb B B Nb", "substrate_atoms": 36, "positions_from_the_learned_potential_A": [[-8.54, 3.02, 7.22], [-6.41, 6.04, 7.21], [-8.53, 0.01, 10.23], [-6.42, 3.02, 10.22], [-8.54, 3.02, 13.26], [-6.41, 0.0, 13.26], [-8.54, 0.0, 16.28], [-6.41, 3.02, 16.28], [-8.55, 3.04, 19.24], [-6.41, 0.0, 19.36], [-8.59, 0.02, 22.19], [-6.5, 3.05, 22.53], [-4.27, 3.02, 7.22], [-2.14, 6.04, 7.21], [-4.26, 0.01, 10.23], [-2.14, 3.02, 10.22], [-4.27, 3.02, 13.26], [-2.14, 0.0, 13.26], [-4.27, 0.0, 16.28], [-2.14, 3.02, 16.28], [-4.28, 3.03, 19.24], [-2.15, 0.0, 19.39], [-4.3, 0.03, 22.2], [-2.16, 3.05, 22.62], [-12.81, 3.02, 7.22], [-10.68, 6.04, 7.21], [-12.8, 0.01, 10.23], [-10.69, 3.02, 10.22], [0.0, 3.02, 13.26], [-10.68, 0.0, 13.26], [0.0, 0.0, 16.28], [-10.68, 3.02, 16.28], [-0.0, 3.03, 19.24], [-10.7, 0.01, 19.35], [-12.78, 0.01, 22.22], [-10.69, 3.05, 22.43], [-8.96, 4.55, 46.55], [-7.36, 3.04, 45.83], [-7.36, 4.55, 44.88], [-8.96, 3.04, 43.95], [-7.36, 4.55, 43.04], [-7.36, 0.02, 42.09], [-8.96, 4.55, 41.33], [-7.36, 3.04, 39.48], [-8.96, 4.55, 38.69], [-8.96, 0.02, 37.68], [-7.36, 4.55, 36.88], [-8.96, 3.04, 35.04], [-7.36, 4.55, 34.27], [-7.36, 3.04, 33.31], [-8.96, 4.55, 32.39], [-7.36, 0.02, 31.46], [-7.36, 4.55, 30.5], [-8.96, 3.04, 29.75], [-7.36, 4.53, 27.88], [-8.96, 3.04, 27.01], [-8.95, 4.55, 26.08], [-7.32, 3.03, 25.24], [-5.76, 4.55, 46.55], [-4.16, 3.04, 45.83], [-4.15, 4.55, 44.88], [-5.76, 3.04, 43.95], [-4.15, 4.55, 43.04], [-4.15, 0.02, 42.09], [-5.76, 4.55, 41.33], [-4.15, 3.04, 39.48], [-5.76, 4.55, 38.69], [-5.76, 0.02, 37.68], [-4.15, 4.55, 36.88], [-5.76, 3.04, 35.04], [-4.15, 4.55, 34.27], [-4.15, 3.04, 33.31], [-5.75, 4.55, 32.39], [-4.15, 0.02, 31.46], [-4.15, 4.55, 30.5], [-5.76, 3.04, 29.75], [-4.16, 4.54, 27.9], [-5.75, 3.04, 27.06], [-5.74, 4.54, 26.11], [-4.13, 3.04, 25.3], [-2.55, 4.55, 46.55], [-0.95, 3.04, 45.83], [-0.95, 4.55, 44.88], [-2.55, 3.04, 43.95], [-0.95, 4.55, 43.04], [-0.95, 0.02, 42.09], [-2.55, 4.55, 41.33], [-0.95, 3.04, 39.48], [-2.55, 4.55, 38.69], [-2.55, 0.02, 37.68], [-0.95, 4.55, 36.88], [-2.55, 3.04, 35.04], [-0.95, 4.55, 34.27], [-0.95, 3.04, 33.31], [-2.55, 4.55, 32.39], [-0.95, 0.02, 31.46], [-0.95, 4.55, 30.5], [-2.55, 3.04, 29.75], [-0.95, 4.53, 27.89], [-2.55, 3.04, 27.08], [-2.57, 4.55, 26.13], [-1.0, 3.04, 25.27], [-12.16, 4.55, 46.55], [-10.56, 3.04, 45.83], [-10.56, 4.55, 44.88], [-12.16, 3.04, 43.95], [-10.56, 4.55, 43.04], [-10.56, 0.02, 42.09], [-12.16, 4.55, 41.33], [-10.56, 3.04, 39.48], [-12.16, 4.55, 38.69], [-12.16, 0.02, 37.68], [-10.56, 4.55, 36.88], [-12.16, 3.04, 35.04], [-10.56, 4.55, 34.27], [-10.56, 3.04, 33.31], [-12.16, 4.55, 32.39], [-10.56, 0.02, 31.46], [-10.56, 4.55, 30.5], [-12.16, 3.04, 29.75], [-10.56, 4.53, 27.87], [-12.16, 3.04, 27.02], [-12.18, 4.55, 26.08], [-10.57, 3.04, 25.19], [-8.96, 1.53, 46.55], [-7.36, 0.02, 45.83], [-7.36, 1.53, 44.88], [-8.96, 0.02, 43.95], [-7.36, 1.53, 43.04], [-7.36, 3.04, 42.09], [-8.96, 1.53, 41.33], [-7.36, 0.02, 39.48], [-8.96, 1.53, 38.69], [-8.96, 3.04, 37.68], [-7.36, 1.53, 36.88], [-8.96, 0.02, 35.04], [-7.36, 1.53, 34.27], [-7.36, 0.02, 33.31], [-8.96, 1.53, 32.39], [-7.36, 3.04, 31.46], [-7.36, 1.53, 30.5], [-8.96, 0.02, 29.74], [-7.36, 1.55, 27.88], [-8.96, 0.02, 27.08], [-8.95, 1.53, 26.08], [-7.35, 0.02, 25.37], [-5.76, 1.53, 46.55], [-4.16, 0.02, 45.83], [-4.15, 1.53, 44.88], [-5.76, 0.02, 43.95], [-4.15, 1.53, 43.04], [-4.15, 3.04, 42.09], [-5.76, 1.53, 41.33], [-4.15, 0.02, 39.48], [-5.76, 1.53, 38.69], [-5.76, 3.04, 37.68], [-4.15, 1.53, 36.88], [-5.76, 0.02, 35.04], [-4.15, 1.53, 34.27], [-4.15, 0.02, 33.31], [-5.75, 1.53, 32.39], [-4.15, 3.04, 31.46], [-4.15, 1.53, 30.5], [-5.76, 0.02, 29.74], [-4.16, 1.54, 27.9], [-5.75, 0.02, 27.1], [-5.74, 1.53, 26.11], [-4.16, 0.02, 25.37], [-2.55, 1.53, 46.55], [-0.95, 0.02, 45.83], [-0.95, 1.53, 44.88], [-2.55, 0.02, 43.95], [-0.95, 1.53, 43.04], [-0.95, 3.04, 42.09], [-2.55, 1.53, 41.33], [-0.95, 0.02, 39.48], [-2.55, 1.53, 38.69], [-2.55, 3.04, 37.68], [-0.95, 1.53, 36.88], [-2.55, 0.02, 35.04], [-0.95, 1.53, 34.27], [-0.95, 0.02, 33.31], [-2.55, 1.53, 32.39], [-0.95, 3.04, 31.46], [-0.95, 1.53, 30.5], [-2.55, 0.02, 29.75], [-0.95, 1.54, 27.89], [-2.56, 0.02, 27.11], [-2.57, 1.53, 26.13], [-0.96, 0.02, 25.37], [-12.16, 1.53, 46.55], [-10.56, 0.02, 45.83], [-10.56, 1.53, 44.88], [-12.16, 0.02, 43.95], [-10.56, 1.53, 43.04], [-10.56, 3.04, 42.09], [-12.16, 1.53, 41.33], [-10.56, 0.02, 39.48], [-12.16, 1.53, 38.69], [-12.16, 3.04, 37.68], [-10.56, 1.53, 36.88], [-12.16, 0.02, 35.04], [-10.56, 1.53, 34.27], [-10.56, 0.02, 33.31], [-12.16, 1.53, 32.39], [-10.56, 3.04, 31.46], [-10.56, 1.53, 30.5], [-12.16, 0.02, 29.74], [-10.56, 1.55, 27.87], [-12.17, 0.02, 27.08], [-12.18, 1.53, 26.08], [-10.56, 0.02, 25.38]], "relaxed_positions_A": [[-8.54, 3.02, 7.22], [-6.41, 6.04, 7.21], [-8.53, 0.01, 10.23], [-6.42, 3.02, 10.22], [-8.54, 3.02, 13.26], [-6.41, 0.0, 13.26], [-8.54, 0.0, 16.28], [-6.41, 3.02, 16.28], [-8.58, 3.03, 19.28], [-6.41, 0.01, 19.22], [-8.63, 0.01, 22.06], [-6.6, 3.03, 22.42], [-4.27, 3.02, 7.22], [-2.14, 6.04, 7.21], [-4.26, 0.01, 10.23], [-2.14, 3.02, 10.22], [-4.27, 3.02, 13.26], [-2.14, 0.0, 13.26], [-4.27, 0.0, 16.28], [-2.14, 3.02, 16.28], [-4.32, 3.03, 19.36], [-2.21, 0.01, 19.26], [-4.4, 0.01, 22.24], [-2.32, 3.03, 22.68], [-12.81, 3.02, 7.22], [-10.68, 6.04, 7.21], [-12.8, 0.01, 10.23], [-10.69, 3.02, 10.22], [0.0, 3.02, 13.26], [-10.68, 0.0, 13.26], [0.0, 0.0, 16.28], [-10.68, 3.02, 16.28], [-0.05, 3.03, 19.3], [-10.74, 0.0, 19.19], [-12.88, 0.01, 22.12], [-10.75, 3.03, 22.33], [-8.91, 4.55, 46.62], [-7.31, 3.03, 45.89], [-7.31, 4.55, 44.95], [-8.91, 3.04, 44.02], [-7.31, 4.55, 43.1], [-7.31, 0.02, 42.15], [-8.91, 4.55, 41.39], [-7.31, 3.04, 39.55], [-8.91, 4.55, 38.75], [-8.91, 0.02, 37.74], [-7.31, 4.55, 36.95], [-8.91, 3.04, 35.1], [-7.31, 4.55, 34.33], [-7.31, 3.04, 33.37], [-8.91, 4.55, 32.45], [-7.31, 0.02, 31.53], [-7.31, 4.55, 30.57], [-8.91, 3.04, 29.81], [-7.31, 4.53, 27.89], [-8.91, 3.04, 27.02], [-8.91, 4.54, 26.14], [-7.3, 3.04, 25.21], [-5.71, 4.55, 46.62], [-4.11, 3.03, 45.89], [-4.11, 4.55, 44.95], [-5.71, 3.04, 44.02], [-4.11, 4.55, 43.1], [-4.11, 0.02, 42.15], [-5.71, 4.55, 41.39], [-4.11, 3.04, 39.55], [-5.71, 4.55, 38.75], [-5.71, 0.02, 37.74], [-4.11, 4.55, 36.95], [-5.71, 3.04, 35.1], [-4.11, 4.55, 34.33], [-4.11, 3.04, 33.37], [-5.71, 4.55, 32.45], [-4.11, 0.02, 31.53], [-4.11, 4.55, 30.57], [-5.71, 3.04, 29.82], [-4.12, 4.54, 27.91], [-5.71, 3.04, 27.02], [-5.7, 4.53, 26.14], [-4.02, 3.04, 25.27], [-2.51, 4.55, 46.62], [-0.91, 3.03, 45.89], [-0.91, 4.55, 44.95], [-2.51, 3.04, 44.02], [-0.91, 4.55, 43.1], [-0.91, 0.02, 42.15], [-2.51, 4.55, 41.39], [-0.91, 3.04, 39.55], [-2.51, 4.55, 38.75], [-2.51, 0.02, 37.74], [-0.91, 4.55, 36.95], [-2.51, 3.04, 35.1], [-0.91, 4.55, 34.33], [-0.9, 3.04, 33.37], [-2.51, 4.55, 32.45], [-0.9, 0.02, 31.53], [-0.91, 4.55, 30.57], [-2.51, 3.04, 29.81], [-0.89, 4.54, 27.91], [-2.5, 3.04, 27.1], [-2.51, 4.54, 26.19], [-0.99, 3.04, 25.27], [-12.12, 4.55, 46.62], [-10.52, 3.03, 45.89], [-10.52, 4.55, 44.95], [-12.12, 3.04, 44.02], [-10.52, 4.55, 43.1], [-10.52, 0.02, 42.15], [-12.12, 4.55, 41.39], [-10.52, 3.04, 39.55], [-12.12, 4.55, 38.75], [-12.12, 0.02, 37.74], [-10.52, 4.55, 36.95], [-12.12, 3.04, 35.1], [-10.52, 4.55, 34.33], [-10.51, 3.04, 33.37], [-12.12, 4.55, 32.45], [-10.51, 0.02, 31.53], [-10.52, 4.55, 30.57], [-12.11, 3.04, 29.82], [-10.51, 4.53, 27.89], [-12.11, 3.04, 27.01], [-12.12, 4.53, 26.13], [-10.5, 3.04, 25.18], [-8.91, 1.53, 46.62], [-7.31, 0.01, 45.89], [-7.31, 1.53, 44.95], [-8.91, 0.02, 44.02], [-7.31, 1.53, 43.1], [-7.31, 3.04, 42.15], [-8.91, 1.53, 41.39], [-7.31, 0.02, 39.55], [-8.91, 1.53, 38.75], [-8.91, 3.04, 37.74], [-7.31, 1.53, 36.95], [-8.91, 0.02, 35.1], [-7.31, 1.53, 34.33], [-7.31, 0.02, 33.37], [-8.91, 1.53, 32.45], [-7.31, 3.04, 31.53], [-7.31, 1.53, 30.57], [-8.91, 0.02, 29.8], [-7.31, 1.54, 27.89], [-8.91, 0.02, 27.1], [-8.91, 1.53, 26.14], [-7.32, 0.02, 25.41], [-5.71, 1.53, 46.62], [-4.11, 0.01, 45.89], [-4.11, 1.53, 44.95], [-5.71, 0.02, 44.02], [-4.11, 1.53, 43.1], [-4.11, 3.04, 42.15], [-5.71, 1.53, 41.39], [-4.11, 0.02, 39.55], [-5.71, 1.53, 38.75], [-5.71, 3.04, 37.74], [-4.11, 1.53, 36.95], [-5.71, 0.02, 35.1], [-4.11, 1.53, 34.33], [-4.11, 0.02, 33.37], [-5.71, 1.53, 32.45], [-4.11, 3.04, 31.53], [-4.11, 1.53, 30.57], [-5.71, 0.02, 29.8], [-4.12, 1.53, 27.91], [-5.71, 0.02, 27.08], [-5.7, 1.54, 26.14], [-4.11, 0.02, 25.39], [-2.51, 1.53, 46.62], [-0.91, 0.01, 45.89], [-0.91, 1.53, 44.95], [-2.51, 0.02, 44.02], [-0.91, 1.53, 43.1], [-0.91, 3.04, 42.15], [-2.51, 1.53, 41.39], [-0.91, 0.02, 39.55], [-2.51, 1.53, 38.75], [-2.51, 3.04, 37.74], [-0.91, 1.53, 36.95], [-2.51, 0.02, 35.1], [-0.91, 1.53, 34.33], [-0.9, 0.02, 33.37], [-2.51, 1.53, 32.45], [-0.9, 3.04, 31.53], [-0.91, 1.53, 30.57], [-2.51, 0.02, 29.8], [-0.89, 1.54, 27.91], [-2.51, 0.02, 27.11], [-2.51, 1.53, 26.19], [-0.91, 0.02, 25.41], [-12.12, 1.53, 46.62], [-10.52, 0.01, 45.89], [-10.52, 1.53, 44.95], [-12.12, 0.02, 44.02], [-10.52, 1.53, 43.1], [-10.52, 3.04, 42.15], [-12.12, 1.53, 41.39], [-10.52, 0.02, 39.55], [-12.12, 1.53, 38.75], [-12.12, 3.04, 37.74], [-10.52, 1.53, 36.95], [-12.12, 0.02, 35.1], [-10.52, 1.53, 34.33], [-10.51, 0.02, 33.37], [-12.12, 1.53, 32.45], [-10.51, 3.04, 31.53], [-10.52, 1.53, 30.57], [-12.11, 0.02, 29.8], [-10.51, 1.55, 27.89], [-12.11, 0.02, 27.09], [-12.12, 1.54, 26.13], [-10.51, 0.02, 25.41]], "largest_force_eV_per_A": 0.048}, "run_times": ["structure search with the learned potential PET-MAD and D3 (212 atoms): 348 s on 16 vCPUs (AMD EPYC).", "r²SCAN+rVV10 potentials and edges of a bulk crystal in our DFT code (2 atoms): 4 s on 16 vCPUs (Intel Xeon).", "HSE06 band edges of a bulk crystal in our DFT code (2 atoms): 6 s on 16 vCPUs (AMD EPYC).", "r²SCAN+rVV10 relaxation of a slab in our DFT code, 5 runs (36 to 212 atoms): 30 to 2,133 s each on 16 vCPUs (AMD EPYC).", "r²SCAN+rVV10 single point of a slab in our DFT code, 2 runs (212 atoms): 410 to 605 s each on 60 vCPUs (Intel Xeon).", "r²SCAN+rVV10 single point of a slab in our DFT code, 3 runs (36 to 176 atoms): 43 to 499 s each on 16 vCPUs (AMD EPYC)."]}